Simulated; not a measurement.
{"series": "Selective deposition: each precursor on a layer of EtOH [ethanol] on bare Cu(111)", "what_changes": "the precursor", "about": "These values are gathered from the members' own records, and the series may have further members that aren't given here. A pair of members is compared in the methods that have both. The methods disagree on it if two put it in opposite orders, each by more than any stated margin, and it's otherwise too close to tell if one is within that margin. Signs are counted likewise. A percentage is null where the mean size is within the margin. Agreement between methods doesn't show that they're right.", "quantities": [{"quantity": "the whole precursor's adsorption energy on the full layer, in eV", "methods_and_checks": ["Plane-wave PAW DFT on slabs in the DFT code. Learned potentials proposed the structures, r²SCAN+rVV10 converged them, and any other method is a single point on those. Energies have no zero-point terms. Each member has the fastest of its searched reactions, by transition-state theory at 250 °C and 10 Pa, so the sort can change along the series. A product can fall back until its by-product leaves, or until a further step uses it up, which is assumed to take a second. An H atom that splits off an arriving molecule on a metal is assumed not to return. The layer is one packing in a small periodic cell, on an ideal slab, and a missing molecule repeats in every cell. A real layer has a range of gaps, and boundaries and dirt, and can spread aside to make room. A co-reactant can also change it, as by hydrolysing a silane's remaining ligands. So these numbers don't say whether a real film grows. No barrier in a layer has been checked against a measurement. Forty cases on layers were searched again, from another seed and with twice the effort. In r²SCAN+rVV10, 76 bound states moved by 0.06 eV on average (5% of the binding), and three were lower by 0.2 to 0.9 eV. 126 reactions' tops moved by 0.15 eV (13% of their mean distance from the gas's level): 12 were lower by 0.2 to 1.3 eV, and 14 higher by 0.2 to 1.0. So the fastest rate at 250 °C moved over a hundredfold on 17 of 75 faces. Both searches share their potentials and their rules for sites, and can miss the same path. These are calculated steps on ideal slabs, and no forecast of whether or where a film grows, even where the methods agree. A rule that we built on such steps called 22 of 50 published cases of selective deposition rightly (44%), where always saying “no selectivity” gets 25."], "members": [{"member": "Hf(MeCp)₂Me(OMe) [methoxo(methyl)bis(methylcyclopentadienyl)hafnium]", "r²SCAN+rVV10": -0.64, "rev-vdW-DF2": -0.55, "optB88-vdW": -0.84}, {"member": "Hf(NEtMe)₄ [tetrakis(ethylmethylamido)hafnium]", "r²SCAN+rVV10": -0.73, "rev-vdW-DF2": -0.63, "optB88-vdW": -0.97}, {"member": "Hf(NMe₂)₄ [tetrakis(dimethylamido)hafnium]", "r²SCAN+rVV10": -0.64, "rev-vdW-DF2": -0.53, "optB88-vdW": -0.82}, {"member": "Hf(OtBu)₄ [tetrakis(tert-butoxo)hafnium]", "r²SCAN+rVV10": -0.93, "rev-vdW-DF2": -0.73, "optB88-vdW": -1.24}, {"member": "HfCl₄ [hafnium tetrachloride]", "r²SCAN+rVV10": -0.37, "rev-vdW-DF2": -0.31, "optB88-vdW": -0.48}, {"member": "HfCp(NMe₂)₃ [(cyclopentadienyl)tris(dimethylamido)hafnium]", "r²SCAN+rVV10": -0.57, "rev-vdW-DF2": -0.42, "optB88-vdW": -0.78}, {"member": "HfCp₂Me₂ [bis(cyclopentadienyl)dimethylhafnium]", "rev-vdW-DF2": -0.49, "optB88-vdW": -0.73}, {"member": "HfI₄ [hafnium tetraiodide]", "r²SCAN+rVV10": -0.46, "rev-vdW-DF2": -0.42, "optB88-vdW": -0.62}, {"member": "MoCl₅ [molybdenum pentachloride]", "r²SCAN+rVV10": -3.3, "rev-vdW-DF2": -2.1, "optB88-vdW": -2.29}, {"member": "MoO₂Cl₂ [dichlorodioxomolybdenum]", "r²SCAN+rVV10": -2.03, "rev-vdW-DF2": -1.38, "optB88-vdW": -1.58}, {"member": "Ru(EtCp)₂ [bis(ethylcyclopentadienyl)ruthenium]", "rev-vdW-DF2": -0.51, "optB88-vdW": -0.75}, {"member": "Ru(dmbd)(CO)₃ [tricarbonyl(2,3-dimethylbutadiene)ruthenium]", "r²SCAN+rVV10": -0.48, "rev-vdW-DF2": -0.39, "optB88-vdW": -0.63}, {"member": "Ru(tmm)(CO)₃ [tricarbonyl(trimethylenemethane)ruthenium]", "r²SCAN+rVV10": -0.39, "rev-vdW-DF2": -0.3, "optB88-vdW": -0.49}, {"member": "RuCp₂ [bis(cyclopentadienyl)ruthenium]", "r²SCAN+rVV10": -0.55, "rev-vdW-DF2": -0.46, "optB88-vdW": -0.71}, {"member": "RuO₄ [ruthenium tetroxide]", "r²SCAN+rVV10": -3.35, "rev-vdW-DF2": -2.31, "optB88-vdW": -2.51}]}, {"quantity": "the energy of the fastest reaction's top on the full layer, from the reactants, in eV"}, {"quantity": "the whole precursor's adsorption energy on the layer with one molecule missing, in eV", "methods_and_checks": ["Plane-wave PAW DFT on slabs in the DFT code. Learned potentials proposed the structures, r²SCAN+rVV10 converged them, and any other method is a single point on those. Energies have no zero-point terms. Each member has the fastest of its searched reactions, by transition-state theory at 250 °C and 10 Pa, so the sort can change along the series. A product can fall back until its by-product leaves, or until a further step uses it up, which is assumed to take a second. An H atom that splits off an arriving molecule on a metal is assumed not to return. The layer is one packing in a small periodic cell, on an ideal slab, and a missing molecule repeats in every cell. A real layer has a range of gaps, and boundaries and dirt, and can spread aside to make room. A co-reactant can also change it, as by hydrolysing a silane's remaining ligands. So these numbers don't say whether a real film grows. No barrier in a layer has been checked against a measurement. Forty cases on layers were searched again, from another seed and with twice the effort. In r²SCAN+rVV10, 76 bound states moved by 0.06 eV on average (5% of the binding), and three were lower by 0.2 to 0.9 eV. 126 reactions' tops moved by 0.15 eV (13% of their mean distance from the gas's level): 12 were lower by 0.2 to 1.3 eV, and 14 higher by 0.2 to 1.0. So the fastest rate at 250 °C moved over a hundredfold on 17 of 75 faces. Both searches share their potentials and their rules for sites, and can miss the same path. These are calculated steps on ideal slabs, and no forecast of whether or where a film grows, even where the methods agree. A rule that we built on such steps called 22 of 50 published cases of selective deposition rightly (44%), where always saying “no selectivity” gets 25."], "members": [{"member": "Hf(MeCp)₂Me(OMe) [methoxo(methyl)bis(methylcyclopentadienyl)hafnium]", "r²SCAN+rVV10": -0.95, "rev-vdW-DF2": -0.78, "optB88-vdW": -1.17}, {"member": "Hf(NEtMe)₄ [tetrakis(ethylmethylamido)hafnium]", "r²SCAN+rVV10": -0.96, "rev-vdW-DF2": -0.82, "optB88-vdW": -1.23}, {"member": "Hf(NMe₂)₄ [tetrakis(dimethylamido)hafnium]", "r²SCAN+rVV10": -0.99, "optB88-vdW": -1.0}, {"member": "Hf(OtBu)₄ [tetrakis(tert-butoxo)hafnium]", "r²SCAN+rVV10": -0.97, "rev-vdW-DF2": -0.77, "optB88-vdW": -1.24}, {"member": "HfCl₄ [hafnium tetrachloride]", "r²SCAN+rVV10": -2.54, "rev-vdW-DF2": -2.11, "optB88-vdW": -2.31}, {"member": "HfCp(NMe₂)₃ [(cyclopentadienyl)tris(dimethylamido)hafnium]", "r²SCAN+rVV10": -0.88, "rev-vdW-DF2": -0.7, "optB88-vdW": -1.03}, {"member": "HfCp₂Me₂ [bis(cyclopentadienyl)dimethylhafnium]", "r²SCAN+rVV10": -0.72, "rev-vdW-DF2": -0.54, "optB88-vdW": -0.86}, {"member": "HfI₄ [hafnium tetraiodide]", "r²SCAN+rVV10": -3.66, "rev-vdW-DF2": -3.12, "optB88-vdW": -3.22}, {"member": "MoCl₅ [molybdenum pentachloride]", "r²SCAN+rVV10": -3.89, "rev-vdW-DF2": -2.66, "optB88-vdW": -2.83}, {"member": "MoO₂Cl₂ [dichlorodioxomolybdenum]", "r²SCAN+rVV10": -1.88, "rev-vdW-DF2": -1.25, "optB88-vdW": -1.4}, {"member": "Ru(EtCp)₂ [bis(ethylcyclopentadienyl)ruthenium]", "r²SCAN+rVV10": -0.77, "rev-vdW-DF2": -0.64, "optB88-vdW": -0.93}, {"member": "Ru(dmbd)(CO)₃ [tricarbonyl(2,3-dimethylbutadiene)ruthenium]", "r²SCAN+rVV10": -0.73, "rev-vdW-DF2": -0.54, "optB88-vdW": -0.83}, {"member": "Ru(tmm)(CO)₃ [tricarbonyl(trimethylenemethane)ruthenium]", "r²SCAN+rVV10": -0.61, "rev-vdW-DF2": -0.46, "optB88-vdW": -0.76}, {"member": "RuCp₂ [bis(cyclopentadienyl)ruthenium]", "r²SCAN+rVV10": -0.72, "rev-vdW-DF2": -0.48, "optB88-vdW": -0.76}, {"member": "RuO₄ [ruthenium tetroxide]", "r²SCAN+rVV10": -3.78, "rev-vdW-DF2": -2.79, "optB88-vdW": -2.98}]}, {"quantity": "the energy of the fastest reaction's top on the layer with one molecule missing, from the reactants, in eV"}]}